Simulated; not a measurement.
{"property": "local vibrational modes of a defect", "host": "α-Al₂O₃", "formula": "Al2O3", "defect": "C on a site of Al paired with Hf on a site of Al", "symbol": "C_Al–Hf_Al", "charge": "+2", "space_group_of_the_host": "R-3c", "series": ["Local modes of C on a site of Al paired with another defect, in α-Al₂O₃", "Local modes of C_Al–Hf_Al in α-Al₂O₃, by charge", "Local modes of C_Al–Hf_Al(+2) across hosts"], "method": "Every value is calculated by DFT, and not measured, in the plane-wave PAW program VASP 6.6.1, and is in the meta-GGA r²SCAN unless it's under another method's name. The cell has 80 sites, on the lattice of r²SCAN in our DFT code, with one mean-value k-point, a cutoff of 500 eV and the PAW files Al, C_GW_new, Hf_sv_GW and O_GW_new. Its charge has a uniform background, and its forces no correction for that. Each run began with a rough one in PBEsol, from neutral atoms, whose mismatch in charge can set off a BRMIX warning there. The form and spin that it starts from were the lowest at this charge in HSE06, in a search of many sites, shapes and spins in our DFT code, on an earlier build, in which this charge is stable for some Fermi levels. That leaves out states whose carrier spreads into the host's bands. Such a search misses a lower form in about 4% of cases. r²SCAN relaxed that start, and moved the light atom (C#1) by ±0.02 Å along three axes. The other force constants began as the perfect supercell's in r²SCAN, with guessed springs for new bonds. Those that a local mode needs were then calculated, by further moves along it, until at least 95% of it lay along calculated moves. That analysis is by our own code. To compare methods, the screened hybrid HSE06 and the GGAs PBEsol and RPBE were each set to relax the defect in that cell, and to move it there along the highest of those modes, up to three (only the highest of a degenerate set), allowing for a small change in their shape. All keep that one lattice. Each method's own would change its values. There is no dispersion term, spin–orbit coupling, temperature or zero-point expansion of the lattice.", "lab_check": "For modes of heavier atoms, r²SCAN passed a check against 45 measured lines in semiconductors, with none in an oxide. It found no mode for one. Its harmonic values of the rest were 2.0% off on average and 9% at worst, and its changes between defects in one host were 8% off, with the right sign in 269 of the 270 that were over 3%. HSE06 was about 2% off, and PBEsol and RPBE 3 to 4% too low. Over both H and heavier atoms, 45 isotope shifts were 4.6% off. Most of the measured lines were read in abstracts, reviews and tables, and no mode in a gap of the host's bands was among them.", "known_error": "In 95 defects in oxides, nitrides and other crystals with wide gaps, a cell of about twice this size changed local modes by 0.5% on average and 2.6% at most, but for one that relaxed otherwise. A 2×2×2 k-mesh changed those of about 120 defects by 0.2% on average and 3% at most. Harder PAW files at 950 eV changed 115 defects' modes by 0.5% on average and 7% at most. Moving every atom changed three defects' by at most 0.2%. A mode near a band's edge can count as local in one cell and not in another, and one can be missed if it's weakly localised, above all in a gap, or if it lies mostly on a displaced neighbour. Under 1,000 cm⁻¹ HSE06's values, which come from its forces, are now and then rough. ", "definitions": "A local mode here lies outside the perfect crystal's phonon bands (over 1% above their top, or in a gap and 2.5% clear of them), and has at least 30% of its kinetic energy on the light atoms and their neighbours. The defect's other atoms may have modes of their own, which are given apart, and only where they were calculated and lie over 2% above the bands. The point group is that of the atoms within about 3 Å of the defect, to 0.05 Å. Modes that it makes degenerate are given as one, at their mean, since the cell's shape and its k-points can split them, and can lower the point group too. Wavenumbers are harmonic unless they're called anharmonic, and are for each element's commonest isotope. Whether a mode shows in infrared absorption or Raman scattering isn't calculated. A light atom's force constants and own wavenumbers are with every other atom held, along its three principal axes, and aren't lines of a spectrum. Its quartiles are those of the wavenumbers among which its kinetic energy along that axis is shared once all atoms move. Inside the host's bands these are rough, since they rest mostly on the perfect crystal's force constants, and are no sharp lines. A small v is a vacancy.", "structure_in_r²SCAN": {"shape": "One C lies 0.86 Å from a 6-fold site of Al, with 3 O at 1.30 Å. One Hf lies on a 6-fold site of Al, with 6 O at 2.01 to 2.07 Å. Those two atoms are 3.35 Å apart.", "point_group": "C3", "atoms_Å": {"C#1": "0.000 0.000 0.000", "O#2": "-0.638 1.129 0.015", "O#3": "1.298 -0.013 0.015", "O#4": "-0.659 -1.118 0.016", "Hf#5": "0.000 -0.001 -3.349"}, "largest_force_left_eV/Å": 0.003}, "electrons_in_r²SCAN": {"net_spin_μB": 0, "least_gap_within_one_spin_at_the_k_point_eV": 4.75, "energies_of_other_net_spins_above_it_unrelaxed_eV": {"2 μB": 5.13}}, "top_of_the_host's_phonon_bands_in_r²SCAN": "877 cm⁻¹, from the force constants of a perfect cell of 190 sites. Those lack the long-range field of the longest longitudinal optical waves, which may lie higher, or in a gap. Without that field a gap among the optical bands can also close, and a mode in it then isn't listed.", "local_modes": [{"r²SCAN_wavenumber_cm⁻¹": 1403, "degeneracy": 2, "split_in_this_cell_into_cm⁻¹": [1405, 1402], "lies": "60% above the host's phonon bands", "shares_of_its_kinetic_energy": {"C#1": 0.75, "O#2": 0.08, "O#3": 0.07, "O#4": 0.07}, "isotopes_in_r²SCAN": [{"change": "¹³C in place of ¹²C at C#1", "wavenumber_cm⁻¹": 1362, "shift_cm⁻¹": -41.0}], "by_method_cm⁻¹": {"r²SCAN": 1405, "HSE06": 1448, "PBEsol": 1395, "RPBE": 1381}, "methods'_range_as_%_of_their_mean": 4.8}, {"r²SCAN_wavenumber_cm⁻¹": 1048, "degeneracy": 1, "lies": "19% above the host's phonon bands", "motion": "It's mostly a motion of other atoms, with under a tenth of its kinetic energy on C#1.", "shares_of_its_kinetic_energy": {"O#2": 0.33, "O#4": 0.33, "O#3": 0.33}, "moves_for_a_longest_of_1": {"O#2": "-0.51 0.86 0.04", "O#3": "1.00 0.01 0.04", "O#4": "-0.48 -0.87 0.04"}, "changes_of_bonds_with_those_moves": {"C#1–O#2": 0.99, "C#1–O#3": 1.0, "C#1–O#4": 1.01}, "by_method_cm⁻¹": {"r²SCAN": 1048, "HSE06": 1079, "PBEsol": 1034, "RPBE": 1028}, "methods'_range_as_%_of_their_mean": 4.9}], "light_atoms_in_r²SCAN": [{"atom": "C#1", "neighbours_Å": {"O#2": 1.297, "O#3": 1.298, "O#4": 1.298}, "principal_axes": [{"axis": "0.53 -0.85 0.00", "force_constant_eV/Å²": 67.4, "own_wavenumber_cm⁻¹": 1236, "quartiles_cm⁻¹": [860, 1400, 1400]}, {"axis": "-0.85 -0.53 0.00", "force_constant_eV/Å²": 67.1, "own_wavenumber_cm⁻¹": 1233, "quartiles_cm⁻¹": [860, 1400, 1400]}, {"axis": "0.00 0.00 1.00", "force_constant_eV/Å²": 23.9, "own_wavenumber_cm⁻¹": 735, "quartiles_cm⁻¹": [640, 810, 830]}]}], "bonds_by_method_Å": {"mean from C#1 to O#2, O#3 and O#4": {"r²SCAN": 1.298, "HSE06": 1.291, "PBEsol": 1.302, "RPBE": 1.306}}, "host_crystal": {"primitive_cell_Å": ["-4.7596 0.0000 0.0000", "2.3798 -4.1219 0.0000", "-2.3798 1.3740 4.3321"], "supercell_matrices": {"80 sites": [[-2, -2, 0], [-2, 0, 0], [0, 0, -2]]}}, "run_times": ["r²SCAN relaxation, force constants and local modes, in VASP, in the small cell (80 atoms): 1,272 s on 16 vCPUs (AMD EPYC).", "HSE06 relaxation and displacements, in VASP, in the small cell (80 atoms): 1,838 s on 16 vCPUs (AMD EPYC).", "PBEsol relaxation and displacements, in VASP, in the small cell (80 atoms): 241 s on 16 vCPUs (Intel Xeon).", "RPBE relaxation and displacements, in VASP, in the small cell (80 atoms): 250 s on 16 vCPUs (Intel Xeon).", "r²SCAN single point at another spin, in VASP, in the small cell (80 atoms): 158 s on 16 vCPUs (AMD EPYC)."]}